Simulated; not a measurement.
{"formula": "BaCuCmO2(BO3)", "space_group": "P4bm", "property": "effective masses", "method": {"name": "r²SCAN without spin–orbit coupling or phonons, as the bare bands' conductivity masses, averaged over each edge's carriers at 300 K", "program": "The DFT code and BoltzTraP2 26.3.1", "known_error": "We have no test on magnets or on f bands, whose masses depend strongly on the functional."}, "notes": ["A carrier's mass is the harmonic mean over directions.", "The distance to the next band is the least at one k-point, among the states within 0.1 eV of the edge.", "The masses are averaged over magnetic domains.", "The moments are held in their order, which a real crystal may have lost at 300 K. Another order, even of nearly the same energy, can halve or double a heavy mass.", "Values are capped at 50 mₑ. A heavier mass is only rough, and the interpolation's noise can make it far too light.", "In reality an actinide's 5f bands are much changed by spin–orbit coupling and by correlation, which are left out, so the figures for any edge that is made of them are only a rough guide.", "The remaining notes are on the crystal's structure and ground state.", "Nearly all the compounds of Cm from which the hull is built are copies of like elements' compounds, so a missing competing phase is likelier than usual.", "r²SCAN can choose the wrong magnetic order, or give one to a crystal that really has none."], "caution": "Some of these results are doubtful; see the notes after them.", "values": {"electron_mass_mₑ": 1.0, "electron_masses_by_direction_mₑ": {"in the ab plane": 0.7, "along c": 43}, "electron_density_of_states_mass_mₑ": 1.9, "effective_density_of_conduction_states_at_300_K_per_cm3": 6.4e+19, "conduction_bottom_at": "M", "distance_to_the_next_conduction_band_of_its_spin_eV": 3.12, "hole_mass_mₑ": 0.65, "hole_masses_by_direction_mₑ": {"in the ab plane": 0.43, "along c": "over 50"}, "hole_density_of_states_mass_mₑ": 2.4, "effective_density_of_valence_states_at_300_K_per_cm3": 9.5e+19, "valence_top_at": "X", "distance_to_the_next_valence_band_of_its_spin_eV": 0.42}, "structure": {"cell": {"a": 5.505, "c": 7.486}, "sites": [["Ba", "2a", 0, 0, 0], ["Cu", "2b", 0.5, 0, 0.2738], ["Cm", "2a", 0, 0, 0.4937], ["B", "2b", 0.5, 0, 0.7583], ["O", "2b", 0.5, 0, 0.9431], ["O", "4c", 0.1557, 0.6557, 0.67], ["O", "4c", 0.2525, 0.7525, 0.2887]], "relaxed_in": "r²SCAN", "starting_structure": "a guess, made by putting other elements into another crystal's structure, with its cell estimated from like compounds, by learned potentials and a fit to DFT's volumes"}, "ground_state": {"method": "r²SCAN", "program": "dft", "energy_above_hull_meV_per_atom": 0, "magnetic_order": "antiferromagnetic"}, "notes_on_the_results": {"notes": ["Holes, whose edge lies at X: 0.43 mₑ in the ab plane and 140 along c, with a harmonic mean of 0.65. Their density-of-states mass, with all bands and valleys, is 2.42 mₑ. At the edge's own wavevector, the next band of its spin lies 0.65 eV lower. Among the states within 0.1 eV of the edge, that vertical distance falls to about 0.42 eV.", "The gap of these bands, 0.54 eV, is well under HSE06's, 2.81, so their edges may be other states than the real ones, or have other shapes.", "The remaining notes are on the crystal's structure and ground state.", "Without a U, the gap in r²SCAN of a compound with moments on an open d shell can be several times too narrow."]}, "run_times": {"this_property": ["r²SCAN single point with band energies, 6 runs (18 atoms, 245 k-points, spin-polarised): from 2.4 min (bands at 70 k-points) to 5.3 min (bands at 320 k-points) on 16 vCPUs (Intel Xeon), summing to 23 min.", "BoltzTraP2, band interpolation and Boltzmann transport (18 atoms, 6 bands, 638 irreducible k-points): 27 s on 4 vCPUs (Intel Xeon).", "Together these used 6.1 vCPU-hours."]}}